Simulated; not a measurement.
{"formula": "YOs3O9", "space_group": "P2_1/m", "property": "effective masses", "method": {"name": "r²SCAN without spin–orbit coupling or phonons, as the bare bands' conductivity masses, averaged over each edge's carriers at 300 K", "program": "The DFT code and BoltzTraP2 26.3.1", "known_error": "We have no test on magnets or on bands as narrow as its holes', whose masses depend strongly on the functional, and whose real carriers often hop as small polarons."}, "notes": ["A carrier's mass is the harmonic mean over directions.", "The distance to the next band is the least at one k-point, among the states within 0.1 eV of the edge.", "Spin–orbit coupling on its heavy atoms can change the masses markedly.", "The moments are held in their order, which a real crystal may have lost at 300 K. Another order, even of nearly the same energy, can halve or double a heavy mass.", "The remaining notes are on the crystal's structure and ground state.", "A non-collinear magnetic order, of which none was calculated, may be lower.", "The ground state's band edges weren't searched for again with spin–orbit coupling, so its gap with that may be too wide. The ground state's two gaps alone don't show whether spin–orbit coupling has inverted the bands.", "With spin–orbit coupling a gap in r²SCAN is usually too narrow, unless the bands are inverted, so it needn't be nearer the real one than the gap without.", "The magnetic orders were compared without spin–orbit coupling, which is strong on Os, and can change which is lowest.", "r²SCAN can choose the wrong magnetic order, or give one to a crystal that really has none."], "caution": "Some of these results are doubtful; see the notes after them.", "structure": {"cell": {"a": 5.197, "b": 7.324, "c": 8.057, "beta": 94.22}, "sites": [["Y", "2e", 0.0337, 0.25, 0.4294], ["Os", "2a", 0, 0, 0], ["Os", "4f", 0.464, 0.0045, 0.6933], ["O", "2e", 0.097, 0.25, 0.9863], ["O", "2e", 0.3323, 0.25, 0.6625], ["O", "2e", 0.4136, 0.25, 0.3068], ["O", "4f", 0.1505, 0.5632, 0.7883], ["O", "4f", 0.259, 0.5415, 0.4707], ["O", "4f", 0.314, 0.5524, 0.1229]], "relaxed_in": "r²SCAN", "starting_structure": "a guess, made by putting other elements into another crystal's structure, and relaxing or resizing it with learned potentials"}, "values": {"electron_mass_mₑ": 1.2, "electron_masses_by_direction_mₑ": {"normal to the bc plane": 0.6, "along c": 2.0, "along b": 3.5}, "electron_density_of_states_mass_mₑ": 2.1, "effective_density_of_conduction_states_at_300_K_per_cm3": 7.8e+19, "distance_to_the_next_conduction_band_of_its_spin_eV": 0.0, "hole_mass_mₑ": 3.5, "hole_masses_by_direction_mₑ": {"at 2° from [101]": 1.9, "along b": 3.3, "at 23° from [10−1]": 34}, "hole_density_of_states_mass_mₑ": 8.2, "effective_density_of_valence_states_at_300_K_per_cm3": 5.9e+20, "distance_to_the_next_valence_band_of_its_spin_eV": 0.0}, "ground_state": {"method": "r²SCAN", "program": "dft", "energy_above_hull_meV_per_atom": 0, "magnetic_order": "antiferromagnetic"}, "notes_on_the_results": {"notes": ["The gap of these bands, 0.37 eV, is well under HSE06's, 1.41, but HSE06 can overstate the gaps of such compounds, so either may be the nearer.", "The real crystal may be a metal, without these band edges.", "The magnetic cell is twice as large as the crystal's primitive cell. That folds the bands, so the next band can be the same one, brought from another wavevector.", "The remaining notes are on the crystal's structure and ground state.", "Without a U, the gap in r²SCAN of a compound with moments on an open d shell can be several times too narrow."]}, "run_times": {"this_property": ["r²SCAN single point with band energies, 9 runs (52 atoms, 72 k-points, spin-polarised): from 67 s (bands at 2 k-points) to 5.2 min (bands at 225 k-points) on 16 vCPUs (Intel Xeon), summing to 29 min.", "BoltzTraP2, band interpolation and Boltzmann transport (52 atoms, 24 bands, 496 irreducible k-points): 21 s on 4 vCPUs (AMD EPYC).", "Together these used 7.9 vCPU-hours."]}}